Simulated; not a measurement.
{"material": "F-43m CdS(110) on R-3c AlF₃(10-14)", "family": "junctions of semiconductors and insulators", "design": {"substrate": "AlF3", "film": "CdS F-43m", "fit": 1}, "method": "One abrupt interface between two stoichiometric slabs in vacuum, at 0 K, with the film strained to the substrate. Indices are on the axes of each space group's standard setting. Each crystal was relaxed beforehand in r²SCAN+rVV10 in VASP. The learned potential PET-MAD ranked its faces and endings, and with D3 chose the arrangement, and but for magnetic metals and some other magnets set the film's thinning and inner displacements and each slab's far face, which DFT holds as they are. r²SCAN+rVV10 in our DFT code (PAW, 480 eV, dipole correction) relaxed up to 6 Å on each side of the interface, and the same atoms of each slab alone, for up to three pairs of endings. The values are those of the pair with the highest work of separation less the cost of its two cuts, which is the potential's less what the bare slabs gain in DFT. Band edges are those of the unstrained bulk crystals in HSE06, plus any spin–orbit shift from r²SCAN in VASP, lined up by the atoms' potentials in each slab's middle, and followed to the interface along any field there.", "check_against_measurements": {"summary": "The valence offsets were compared with published measurements on 103 pairs, whatever face was measured, and the conduction offsets on 40, many of them derived from measured gaps. They were 0.91 and 0.93 eV off (root mean square). Half of the valence offsets were within 0.38 eV, but 19 missed by over 1 eV, and the worst by 3.9 eV. Sorted afterwards, those with a face that is said to be made neutral by a partly filled plane, or with a warning of a field, did no better than predicting no change, and those with a gap of over 6 eV were about 1.2 eV off. The work and the dipole are unchecked. About a fifth of the library was added after this comparison: most of its magnets, ordered alloys and semimetals, every crystal of over 24 atoms, and those with Pr, Nd or a noble gas.", "properties": {"valence offset": {"bar": "missed, with a mean error in a change of 0.92 eV, against a bar of 0.35 and 1.76 for predicting no change", "least_change_taken_as_resolved": "0.95 eV"}, "conduction offset": {"bar": "missed, with a mean error in a change of 0.70 eV, against a bar of 0.35 and 1.42 for predicting no change", "least_change_taken_as_resolved": "0.95 eV"}}}, "known_limit": "Our DFT code often warns that a k-mesh, which is shifted off Γ, lacks the crystal's symmetry. For 107 bulk crystals with that warning, the HSE06 gaps were within 0.1 eV of VASP's. Its effect on the slabs is untested.", "warnings": ["Nothing tests how far the two crystals would react in time, or whether this interface could be grown. Other faces, endings or oxygen contents can give very different values."], "caution": "Some of these results are doubtful; see the notes after them.", "substrate": {"formula": "AlF3", "space_group": "R-3c", "lattice_lengths_A": [4.795, 4.795, 12.48], "face": "(10-14)", "cells_in_the_ending": 1, "outer_planes_before_relaxing": "F₂, Al₂F₂ at 1.0 Å, F₂ at 2.0 Å, F₂ at 2.5 Å", "on_the_relaxed_bare_face": "each element's outermost atom lies at a depth of 0.0 Å for F and 1.5 Å for Al", "hse06_gap_eV": 10.75, "r2scan_rvv10_gap_without_spin_orbit_coupling_eV": 9.22, "spin_orbit_coupling_included": false, "bare_ionisation_energy_eV": 14.03, "bare_electron_affinity_eV": 3.28}, "film": {"formula": "CdS", "space_group": "F-43m", "lattice_lengths_A": [5.862, 5.862, 5.862], "face": "(110)", "cells_in_the_ending": 1, "outer_planes_before_relaxing": "CdS, CdS at 2.1 Å", "on_the_relaxed_bare_face": "each element's outermost atom lies at a depth of 0.0 Å for S and 0.6 Å for Cd", "note": "The lattice lengths are the unstrained crystal's, and the bare levels the strained film's.", "hse06_gap_eV": 2.11, "r2scan_rvv10_gap_without_spin_orbit_coupling_eV": 1.5, "spin_orbit_coupling_included": true, "bare_ionisation_energy_eV": 6.68, "bare_electron_affinity_eV": 4.57}, "fit": "4 cells of CdS(110) on 3 of AlF₃(10-14), with [1-10] along [3-2-1-1], in 99.6 Å² and 280 atoms; the film is strained by +2.3% and +0.2% in the plane and −1.3% along its normal", "values": {"valence_offset_eV": 5.38, "conduction_offset_eV": -3.26, "work_of_separation_J_per_m2": 0.68, "shortest_distance_across_A": 2.23, "interface_dipole_eV": -1.97, "alignment": "straddling (type I), with the lower conduction edge in CdS and the higher valence edge in CdS"}, "standard_errors": {"valence_offset_eV": 0.1, "conduction_offset_eV": 0.1, "interface_dipole_eV": 0.15, "shortest_distance_across_A": 0.02}, "definitions": {"valence_offset_eV": "The film's valence edge less the substrate's.", "conduction_offset_eV": "The film's conduction edge less the substrate's.", "work_of_separation_J_per_m2": "The energy to part the interface into two relaxed slabs, with the film still strained.", "shortest_distance_across_A": "The shortest distance between an atom of the substrate and one of the film.", "interface_dipole_eV": "How far joining raises the film's levels against the substrate's, from where a common vacuum level puts them.", "standard_errors": "Rough allowances for tied endings, a field in a slab, charge in r²SCAN's bands or a semimetal's gap on the k-mesh. They aren't statistical, and leave out the method's own error."}, "search": ["the learned potential PET-MAD, with D3's dispersion, relaxed 48 placings of 3 pairs of endings, and has a work of separation of 0.69 J/m² for this one", "AlF₃ ends, before relaxing and in one cell of its face, in F₂, Al₂F₂ at 1.0 Å, F₂ at 2.0 Å, F₂ at 2.5 Å", "CdS ends, before relaxing and in one cell of its face, in CdS, CdS at 2.1 Å"], "other_endings": ["in the same DFT with AlF₃ ending in F, F at 0.5 Å, Al₂F₂ at 1.5 Å, F₂ at 2.5 Å (the cut goes through a plane of F₂, and leaves it partly filled, with F), which ranks 0.00 J/m² behind: valence offset +5.17 eV, conduction offset −3.46 eV, dipole −2.27 eV and work of separation 0.69 J/m², with a bare ionisation energy of 14.13 eV for AlF₃ and Cd–F nearest across (its joined cell's furthest atom, of F, moved 2.99 Å; less sure, for a rearranged joined cell and a rearranged bare slab)", "in the same DFT with AlF₃ ending in F₂, Al₂F₂ at 1.5 Å, F₂ at 2.5 Å, F₂ at 3.0 Å, which ranks 0.04 J/m² behind: valence offset +5.25 eV, conduction offset −3.39 eV, dipole −2.10 eV and work of separation 0.65 J/m², with a bare ionisation energy of 14.03 eV for AlF₃ and Cd–F nearest across (its joined cell's furthest atom, of F, moved 2.51 Å; less sure, for a rearranged joined cell and a rearranged bare slab)", "another pair of endings ties with the first, in this ranking or in the potential's alone, so its values could have come first"], "bonding": "shortest distance across 2.23 Å (Cd–F, the film's atom first); contacts within 1.17 times their covalent radii and 0.7 Å of both atoms' shortest: Cd–F 3.0 per nm² at 2.23–2.34 Å, S–Al 2.0 per nm² at 2.44–2.47 Å", "structure": {"cell_A": [[4.795, 6.925, 0.0], [-9.59, 6.925, 0.0], [0.0, 0.0, 56.0]], "symbols": "F F Al Al F F F F F F Al Al F F F F F F Al Al F F F F F F Al Al F F F F F F Al Al F F F F F F Al Al F F F F F F Al Al F F F F F F Al Al F F F F F F Al Al F F F F F F Al Al F F F F F F Al Al F F F F F F Al Al F F F F F F Al Al F F F F F F Al Al F F F F F F Al Al F F F F F F Al Al F F F F F F Al Al F F F F F F Al Al F F F F F F Al Al F F F F F F Al Al F F F F F F Al Al F F F F F F Al Al F F F F F F Al Al F F F F F F Al Al F F F F Cd S Cd S Cd S Cd S Cd S Cd S Cd S Cd S Cd S Cd S Cd S Cd S Cd S Cd S Cd S Cd S Cd S Cd S Cd S Cd S Cd S Cd S Cd S Cd S Cd S Cd S Cd S Cd S Cd S Cd S Cd S Cd S Cd S Cd S Cd S Cd S Cd S Cd S Cd S Cd S Cd S Cd S Cd S Cd S", "substrate_atoms": 192, "positions_from_the_learned_potential_A": [[-6.47, 4.71, 7.08], [-3.16, 8.19, 7.1], [-2.44, 7.96, 8.57], [-2.36, 11.42, 8.56], [-1.9, 9.68, 8.67], [-7.68, 6.22, 8.66], [-3.87, 11.0, 9.42], [-0.92, 7.55, 9.42], [-3.39, 8.26, 10.03], [-6.2, 4.8, 10.02], [-4.77, 4.33, 10.99], [-0.02, 7.79, 10.99], [-4.29, 13.0, 11.01], [-0.5, 9.53, 11.01], [-1.47, 7.37, 11.96], [-3.32, 10.84, 11.96], [-5.73, 4.59, 12.51], [-3.86, 8.05, 12.51], [-2.4, 7.64, 13.49], [-2.4, 11.1, 13.49], [-1.91, 9.37, 13.49], [-7.68, 5.91, 13.49], [-3.84, 10.69, 14.48], [-0.96, 7.23, 14.48], [-3.35, 7.9, 14.98], [-1.44, 11.37, 14.98], [-4.8, 4.03, 15.98], [0.0, 7.5, 15.98], [-4.31, 12.69, 15.98], [-0.48, 9.23, 15.98], [-1.44, 7.09, 16.97], [-3.35, 10.55, 16.97], [-5.75, 4.3, 17.48], [-3.84, 7.76, 17.48], [-2.4, 7.35, 18.47], [-2.4, 10.82, 18.47], [-1.91, 9.08, 18.47], [-7.68, 5.62, 18.47], [-3.84, 10.41, 19.47], [-0.96, 6.95, 19.47], [-3.35, 7.62, 19.97], [-1.44, 11.08, 19.97], [-4.8, 3.75, 20.97], [0.0, 7.21, 20.97], [-4.31, 12.4, 20.97], [-0.48, 8.94, 20.97], [-6.22, 6.81, 22.05], [-3.34, 10.28, 22.0], [-0.92, 10.94, 22.5], [-3.84, 7.51, 22.48], [-2.43, 7.06, 23.48], [-2.33, 10.52, 23.5], [-1.87, 8.78, 23.5], [-2.88, 12.23, 23.55], [-3.77, 10.07, 24.5], [-5.79, 6.65, 24.59], [-3.36, 7.33, 25.03], [-1.43, 10.74, 25.08], [0.1, 10.31, 25.98], [-4.77, 6.9, 26.06], [-4.45, 12.12, 25.95], [-0.47, 8.58, 25.95], [-5.99, 6.66, 27.26], [-3.93, 10.22, 27.36], [3.12, 4.71, 7.08], [-7.95, 8.19, 7.1], [-7.24, 7.96, 8.57], [2.44, 4.5, 8.56], [-6.69, 9.68, 8.67], [1.91, 6.22, 8.66], [0.92, 4.08, 9.42], [-5.72, 7.55, 9.42], [-8.19, 8.26, 10.03], [-6.2, 11.72, 10.02], [-4.77, 11.26, 10.99], [-4.82, 7.79, 10.99], [0.5, 6.07, 11.01], [-5.3, 9.53, 11.01], [-6.27, 7.37, 11.96], [1.47, 3.91, 11.96], [-5.73, 11.52, 12.51], [-8.66, 8.05, 12.51], [-7.19, 7.64, 13.49], [2.4, 4.18, 13.49], [-6.71, 9.37, 13.49], [1.91, 5.91, 13.49], [0.96, 3.77, 14.48], [-5.75, 7.23, 14.48], [-8.15, 7.9, 14.98], [-6.24, 11.37, 14.98], [-4.8, 10.96, 15.98], [-4.8, 7.5, 15.98], [0.48, 5.76, 15.98], [-5.28, 9.23, 15.98], [-6.24, 7.09, 16.97], [1.44, 3.63, 16.97], [-5.75, 11.22, 17.48], [-8.63, 7.76, 17.48], [-7.19, 7.35, 18.47], [2.4, 3.89, 18.47], [-6.71, 9.08, 18.47], [1.91, 5.62, 18.47], [0.96, 3.48, 19.47], [-5.75, 6.95, 19.47], [-8.15, 7.62, 19.97], [-6.24, 11.08, 19.97], [-4.8, 10.67, 20.97], [-4.8, 7.21, 20.97], [0.48, 5.48, 20.97], [-5.28, 8.94, 20.97], [3.33, 6.76, 21.88], [1.43, 3.33, 22.0], [-5.74, 10.91, 22.5], [-8.64, 7.45, 22.51], [-7.24, 7.05, 23.58], [2.39, 3.59, 23.49], [-6.73, 8.78, 23.54], [1.94, 5.34, 23.47], [0.98, 3.13, 24.55], [3.91, 6.75, 24.33], [-8.21, 7.29, 25.13], [-6.26, 10.75, 25.02], [-4.77, 10.38, 25.89], [4.53, 6.92, 26.03], [0.6, 5.17, 25.69], [-5.24, 8.66, 26.02], [2.98, 6.49, 26.6], [-0.72, 3.98, 27.44], [-1.68, 4.71, 7.08], [1.64, 8.19, 7.1], [2.35, 7.96, 8.57], [-2.36, 4.5, 8.56], [-1.9, 2.76, 8.67], [-2.89, 6.22, 8.66], [-3.87, 4.08, 9.42], [3.87, 7.55, 9.42], [1.4, 8.26, 10.03], [-1.4, 4.8, 10.02], [0.02, 4.33, 10.99], [-0.02, 0.87, 10.99], [-4.29, 6.07, 11.01], [-0.5, 2.61, 11.01], [3.32, 7.37, 11.96], [-3.32, 3.91, 11.96], [-0.93, 4.59, 12.51], [0.93, 8.05, 12.51], [2.4, 7.64, 13.49], [-2.4, 4.18, 13.49], [-1.91, 2.44, 13.49], [-2.88, 5.91, 13.49], [-3.84, 3.77, 14.48], [3.84, 7.23, 14.48], [1.44, 7.9, 14.98], [-1.44, 4.44, 14.98], [0.0, 4.03, 15.98], [-0.0, 0.57, 15.98], [-4.31, 5.76, 15.98], [-0.48, 2.3, 15.98], [3.35, 7.09, 16.97], [-3.35, 3.63, 16.97], [-0.96, 4.3, 17.48], [0.96, 7.76, 17.48], [2.4, 7.35, 18.47], [-2.4, 3.89, 18.47], [-1.91, 2.16, 18.47], [-2.88, 5.62, 18.47], [-3.84, 3.48, 19.47], [3.84, 6.95, 19.47], [1.44, 7.62, 19.97], [-1.44, 4.15, 19.97], [0.0, 3.75, 20.97], [-0.0, 0.29, 20.97], [-4.31, 5.48, 20.97], [-0.48, 2.02, 20.97], [-1.42, 6.8, 22.01], [-3.33, 3.33, 21.9], [-0.96, 4.05, 22.46], [0.96, 7.47, 22.46], [2.45, 7.08, 23.38], [-2.43, 3.61, 23.4], [-1.87, 1.9, 23.37], [-2.93, 5.35, 23.45], [-3.9, 3.19, 24.35], [-1.03, 6.61, 24.56], [1.5, 7.47, 24.83], [-1.5, 3.91, 24.9], [-0.11, 3.55, 25.91], [0.2, 6.9, 25.8], [-4.28, 5.17, 26.0], [-0.43, 1.82, 26.09], [0.29, 6.77, 27.47], [-3.17, 2.95, 26.72], [-5.43, 11.58, 48.29], [2.05, 3.55, 48.92], [0.89, 4.39, 46.87], [0.91, 6.95, 46.71], [-5.11, 11.33, 44.67], [2.1, 3.49, 44.75], [0.92, 4.37, 42.68], [0.93, 6.93, 42.68], [-5.08, 11.3, 40.64], [2.13, 3.46, 40.63], [0.92, 4.37, 38.59], [0.93, 6.93, 38.59], [-5.08, 11.3, 36.54], [2.13, 3.46, 36.54], [0.92, 4.37, 34.5], [0.93, 6.93, 34.5], [-5.21, 11.35, 32.58], [2.01, 3.54, 32.35], [0.89, 4.41, 30.07], [0.92, 6.97, 30.41], [-5.12, 11.51, 28.91], [2.32, 3.54, 28.15], [-0.63, 8.11, 48.29], [-2.75, 7.02, 48.92], [-3.91, 7.86, 46.87], [-3.88, 10.41, 46.71], [-0.31, 7.86, 44.67], [-2.69, 6.95, 44.75], [-3.88, 7.83, 42.68], [-3.86, 10.39, 42.68], [-0.28, 7.83, 40.64], [-2.66, 6.93, 40.63], [-3.88, 7.83, 38.59], [-3.86, 10.39, 38.59], [-0.28, 7.83, 36.54], [-2.66, 6.93, 36.54], [-3.88, 7.83, 34.5], [-3.86, 10.39, 34.5], [-0.23, 7.87, 32.48], [-2.6, 6.93, 32.47], [-3.84, 7.77, 30.4], [-3.86, 10.32, 30.69], [-0.81, 8.08, 28.88], [-3.0, 6.93, 28.17], [-7.82, 8.11, 48.29], [4.44, 7.02, 48.92], [3.28, 7.86, 46.87], [-1.48, 3.48, 46.71], [-7.51, 7.86, 44.67], [4.5, 6.95, 44.75], [3.32, 7.83, 42.68], [-1.46, 3.46, 42.68], [-7.47, 7.83, 40.64], [4.53, 6.93, 40.63], [3.32, 7.83, 38.59], [-1.46, 3.46, 38.59], [-7.47, 7.83, 36.54], [4.53, 6.93, 36.54], [3.32, 7.83, 34.5], [-1.46, 3.46, 34.5], [-7.6, 7.94, 32.57], [4.44, 6.97, 32.38], [3.32, 7.86, 30.15], [-1.47, 3.47, 30.4], [-7.12, 8.08, 28.72], [-9.36, 6.97, 28.44], [-3.03, 4.65, 48.29], [-0.35, 10.48, 48.92], [-1.51, 11.32, 46.87], [-6.28, 6.95, 46.71], [-2.71, 4.4, 44.67], [-0.3, 10.42, 44.75], [-1.48, 11.3, 42.68], [-6.26, 6.93, 42.68], [-2.68, 4.37, 40.64], [-0.26, 10.39, 40.63], [-1.48, 11.3, 38.59], [-6.26, 6.93, 38.59], [-2.68, 4.37, 36.54], [-0.26, 10.39, 36.54], [-1.48, 11.3, 34.5], [-6.26, 6.93, 34.5], [-2.66, 4.37, 32.46], [-0.26, 10.42, 32.44], [-1.61, 11.4, 30.47], [-6.19, 6.95, 30.71], [-2.89, 4.41, 28.55], [-0.58, 10.5, 28.36]], "relaxed_positions_A": [[-6.47, 4.71, 7.08], [-3.16, 8.19, 7.1], [-2.44, 7.96, 8.57], [-2.36, 11.42, 8.56], [-1.9, 9.68, 8.67], [-7.68, 6.22, 8.66], [-3.87, 11.0, 9.42], [-0.92, 7.55, 9.42], [-3.39, 8.26, 10.03], [-6.2, 4.8, 10.02], [-4.77, 4.33, 10.99], [-0.02, 7.79, 10.99], [-4.29, 13.0, 11.01], [-0.5, 9.53, 11.01], [-1.47, 7.37, 11.96], [-3.32, 10.84, 11.96], [-5.73, 4.59, 12.51], [-3.86, 8.05, 12.51], [-2.4, 7.64, 13.49], [-2.4, 11.1, 13.49], [-1.91, 9.37, 13.49], [-7.68, 5.91, 13.49], [-3.84, 10.69, 14.48], [-0.96, 7.23, 14.48], [-3.35, 7.9, 14.98], [-1.44, 11.37, 14.98], [-4.8, 4.03, 15.98], [0.0, 7.5, 15.98], [-4.31, 12.69, 15.98], [-0.48, 9.23, 15.98], [-1.44, 7.09, 16.97], [-3.35, 10.55, 16.97], [-5.75, 4.3, 17.48], [-3.84, 7.76, 17.48], [-2.4, 7.35, 18.47], [-2.4, 10.82, 18.47], [-1.91, 9.08, 18.47], [-7.68, 5.62, 18.47], [-3.84, 10.41, 19.47], [-0.96, 6.95, 19.47], [-3.35, 7.62, 19.97], [-1.44, 11.08, 19.97], [-4.8, 3.75, 20.97], [0.0, 7.21, 20.97], [-4.31, 12.4, 20.97], [-0.48, 8.94, 20.97], [-6.21, 6.81, 22.05], [-3.34, 10.28, 22.0], [-0.93, 10.94, 22.48], [-3.84, 7.51, 22.48], [-2.43, 7.07, 23.48], [-2.34, 10.52, 23.5], [-1.88, 8.78, 23.49], [-2.86, 12.24, 23.54], [-3.77, 10.08, 24.5], [-5.79, 6.66, 24.58], [-3.38, 7.32, 25.0], [-1.42, 10.74, 25.06], [0.11, 10.3, 25.97], [-4.77, 6.89, 26.06], [-4.48, 12.13, 25.95], [-0.46, 8.57, 25.92], [-6.0, 6.65, 27.23], [-3.91, 10.23, 27.35], [3.12, 4.71, 7.08], [-7.95, 8.19, 7.1], [-7.24, 7.96, 8.57], [2.44, 4.5, 8.56], [-6.69, 9.68, 8.67], [1.91, 6.22, 8.66], [0.92, 4.08, 9.42], [-5.72, 7.55, 9.42], [-8.19, 8.26, 10.03], [-6.2, 11.72, 10.02], [-4.77, 11.26, 10.99], [-4.82, 7.79, 10.99], [0.5, 6.07, 11.01], [-5.3, 9.53, 11.01], [-6.27, 7.37, 11.96], [1.47, 3.91, 11.96], [-5.73, 11.52, 12.51], [-8.66, 8.05, 12.51], [-7.19, 7.64, 13.49], [2.4, 4.18, 13.49], [-6.71, 9.37, 13.49], [1.91, 5.91, 13.49], [0.96, 3.77, 14.48], [-5.75, 7.23, 14.48], [-8.15, 7.9, 14.98], [-6.24, 11.37, 14.98], [-4.8, 10.96, 15.98], [-4.8, 7.5, 15.98], [0.48, 5.76, 15.98], [-5.28, 9.23, 15.98], [-6.24, 7.09, 16.97], [1.44, 3.63, 16.97], [-5.75, 11.22, 17.48], [-8.63, 7.76, 17.48], [-7.19, 7.35, 18.47], [2.4, 3.89, 18.47], [-6.71, 9.08, 18.47], [1.91, 5.62, 18.47], [0.96, 3.48, 19.47], [-5.75, 6.95, 19.47], [-8.15, 7.62, 19.97], [-6.24, 11.08, 19.97], [-4.8, 10.67, 20.97], [-4.8, 7.21, 20.97], [0.48, 5.48, 20.97], [-5.28, 8.94, 20.97], [3.33, 6.77, 21.88], [1.43, 3.33, 21.99], [-5.75, 10.9, 22.49], [-8.64, 7.45, 22.5], [-7.24, 7.06, 23.58], [2.38, 3.59, 23.48], [-6.74, 8.78, 23.52], [1.96, 5.34, 23.46], [0.98, 3.13, 24.53], [3.92, 6.77, 24.31], [-8.21, 7.3, 25.11], [-6.26, 10.74, 25.01], [-4.78, 10.37, 25.89], [4.52, 6.92, 26.03], [0.6, 5.17, 25.66], [-5.23, 8.66, 26.02], [2.95, 6.51, 26.58], [-0.73, 3.98, 27.42], [-1.68, 4.71, 7.08], [1.64, 8.19, 7.1], [2.35, 7.96, 8.57], [-2.36, 4.5, 8.56], [-1.9, 2.76, 8.67], [-2.89, 6.22, 8.66], [-3.87, 4.08, 9.42], [3.87, 7.55, 9.42], [1.4, 8.26, 10.03], [-1.4, 4.8, 10.02], [0.02, 4.33, 10.99], [-0.02, 0.87, 10.99], [-4.29, 6.07, 11.01], [-0.5, 2.61, 11.01], [3.32, 7.37, 11.96], [-3.32, 3.91, 11.96], [-0.93, 4.59, 12.51], [0.93, 8.05, 12.51], [2.4, 7.64, 13.49], [-2.4, 4.18, 13.49], [-1.91, 2.44, 13.49], [-2.88, 5.91, 13.49], [-3.84, 3.77, 14.48], [3.84, 7.23, 14.48], [1.44, 7.9, 14.98], [-1.44, 4.44, 14.98], [0.0, 4.03, 15.98], [0.0, 0.57, 15.98], [-4.31, 5.76, 15.98], [-0.48, 2.3, 15.98], [3.35, 7.09, 16.97], [-3.35, 3.63, 16.97], [-0.96, 4.3, 17.48], [0.96, 7.76, 17.48], [2.4, 7.35, 18.47], [-2.4, 3.89, 18.47], [-1.91, 2.16, 18.47], [-2.88, 5.62, 18.47], [-3.84, 3.48, 19.47], [3.84, 6.95, 19.47], [1.44, 7.62, 19.97], [-1.44, 4.15, 19.97], [0.0, 3.75, 20.97], [0.0, 0.29, 20.97], [-4.31, 5.48, 20.97], [-0.48, 2.02, 20.97], [-1.42, 6.81, 22.0], [-3.33, 3.34, 21.89], [-0.96, 4.05, 22.45], [0.97, 7.47, 22.44], [2.46, 7.08, 23.38], [-2.43, 3.61, 23.4], [-1.88, 1.91, 23.36], [-2.94, 5.35, 23.42], [-3.9, 3.19, 24.34], [-1.04, 6.61, 24.55], [1.48, 7.48, 24.81], [-1.5, 3.91, 24.89], [-0.11, 3.55, 25.89], [0.2, 6.9, 25.78], [-4.27, 5.16, 25.97], [-0.42, 1.82, 26.07], [0.25, 6.75, 27.45], [-3.16, 2.95, 26.69], [-5.43, 11.59, 48.28], [2.04, 3.56, 48.91], [0.89, 4.4, 46.85], [0.91, 6.96, 46.7], [-5.11, 11.34, 44.66], [2.1, 3.5, 44.74], [0.92, 4.38, 42.67], [0.93, 6.94, 42.67], [-5.08, 11.31, 40.62], [2.13, 3.48, 40.62], [0.92, 4.38, 38.58], [0.93, 6.94, 38.58], [-5.08, 11.31, 36.53], [2.13, 3.48, 36.53], [0.92, 4.38, 34.49], [0.93, 6.94, 34.49], [-5.21, 11.36, 32.57], [2.01, 3.56, 32.32], [0.9, 4.43, 30.05], [0.92, 6.99, 30.38], [-5.09, 11.52, 28.91], [2.34, 3.55, 28.11], [-0.63, 8.13, 48.28], [-2.75, 7.03, 48.91], [-3.91, 7.87, 46.85], [-3.88, 10.42, 46.7], [-0.32, 7.87, 44.66], [-2.7, 6.96, 44.74], [-3.88, 7.84, 42.67], [-3.86, 10.4, 42.67], [-0.28, 7.84, 40.62], [-2.66, 6.94, 40.62], [-3.88, 7.84, 38.58], [-3.86, 10.4, 38.58], [-0.28, 7.84, 36.53], [-2.66, 6.94, 36.53], [-3.88, 7.84, 34.49], [-3.86, 10.4, 34.49], [-0.23, 7.88, 32.47], [-2.6, 6.94, 32.45], [-3.84, 7.78, 30.38], [-3.85, 10.32, 30.68], [-0.82, 8.1, 28.87], [-3.01, 6.93, 28.13], [-7.82, 8.13, 48.28], [4.44, 7.03, 48.91], [3.28, 7.87, 46.85], [-1.49, 3.49, 46.7], [-7.51, 7.87, 44.66], [4.5, 6.96, 44.74], [3.31, 7.84, 42.67], [-1.46, 3.48, 42.67], [-7.48, 7.84, 40.62], [4.53, 6.94, 40.62], [3.31, 7.84, 38.58], [-1.46, 3.48, 38.58], [-7.48, 7.84, 36.53], [4.53, 6.94, 36.53], [3.31, 7.84, 34.49], [-1.46, 3.48, 34.49], [-7.6, 7.96, 32.56], [4.44, 6.98, 32.36], [3.32, 7.89, 30.15], [-1.46, 3.49, 30.39], [-7.12, 8.09, 28.68], [-9.36, 6.99, 28.41], [-3.03, 4.66, 48.28], [-0.35, 10.49, 48.91], [-1.51, 11.33, 46.85], [-6.28, 6.96, 46.7], [-2.71, 4.41, 44.66], [-0.3, 10.43, 44.74], [-1.48, 11.31, 42.67], [-6.26, 6.94, 42.67], [-2.68, 4.38, 40.62], [-0.27, 10.4, 40.62], [-1.48, 11.31, 38.58], [-6.26, 6.94, 38.58], [-2.68, 4.38, 36.53], [-0.27, 10.4, 36.53], [-1.48, 11.31, 34.49], [-6.26, 6.94, 34.49], [-2.65, 4.39, 32.45], [-0.24, 10.43, 32.43], [-1.6, 11.42, 30.47], [-6.2, 6.98, 30.69], [-2.88, 4.4, 28.53], [-0.58, 10.51, 28.33]], "largest_force_eV_per_A": 0.116}, "notes_on_the_results": {"warnings": ["The joined cell has rearranged, moving an atom of F in AlF₃ by 2.4 Å, and another search could end elsewhere."]}, "run_times": ["structure search with the learned potential PET-MAD and D3 (280 atoms): 1,163 s on 16 vCPUs (AMD EPYC).", "r²SCAN+rVV10 potentials and edges of a bulk crystal in our DFT code, 2 runs (2 to 8 atoms): 9 to 13 s each on 16 vCPUs (AMD EPYC, Intel Xeon).", "HSE06 band edges of a bulk crystal in our DFT code, 2 runs (2 to 8 atoms): 7 to 10 s each on 16 vCPUs (Intel Xeon).", "r²SCAN+rVV10 relaxation of a slab in our DFT code, 7 runs (88 to 280 atoms): 62 to 1,643 s each on 16 vCPUs (AMD EPYC, Intel Xeon).", "r²SCAN+rVV10 single point of a slab in our DFT code, 7 runs (88 to 280 atoms): 74 to 832 s each on 16 vCPUs (AMD EPYC, Intel Xeon)."]}